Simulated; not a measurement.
{"material": "Fm-3m Pd(111) on P6₃/mmc Li₃As(0001)", "family": "metals on semiconductors and insulators", "design": {"substrate": "Li3As", "film": "Pd", "fit": 1}, "method": "One abrupt interface between two stoichiometric slabs in vacuum, at 0 K, with the film strained to the substrate. Indices are on the axes of each space group's standard setting. Each crystal was relaxed beforehand in r²SCAN+rVV10 in VASP. The learned potential PET-MAD ranked its faces and endings, and with D3 chose the arrangement, and but for magnetic metals and some other magnets set the film's thinning and inner displacements and each slab's far face, which DFT holds as they are. r²SCAN+rVV10 in our DFT code (PAW, 480 eV, dipole correction) relaxed up to 6 Å on each side of the interface, and the same atoms of each slab alone, for up to three pairs of endings. The values are those of the pair with the highest work of separation less the cost of its two cuts, which is the potential's less what the bare slabs gain in DFT. Band edges are those of the unstrained bulk crystals in HSE06, plus any spin–orbit shift from r²SCAN in VASP, lined up by the atoms' potentials in each slab's middle, and followed to the interface along any field there.", "check_against_measurements": {"summary": "The barriers were compared with published measurements on 249 pairs, whatever face was measured and with a pair's two barriers related by its measured gap, and were 0.45 eV off for electrons and 0.53 for holes (root mean square), with the largest misses on wide gaps. Their differences between two substrates under one metal beat predicting none, though for electrons only narrowly without the gaps of over 5 eV, but those between two metals on one substrate didn't: they were 0.44 eV off against 0.38, though 70% of those measured at 0.2 eV or more had the right sign. The works were compared with those of 62 pairs, mostly from liquid drops on ceramics or glass and then raised by 28% (the median by which the solid metals' calculated surface energies exceed their liquids' measured surface tensions), and were 0.76 J/m² too high on average, most of all on nitrides, SiC and diamond, and their differences were worse than predicting none (1.04 against 0.54 J/m²). The dipole is unchecked. Where two metals' barriers were calculated to differ by 0.65 eV or more, the measured difference was typically a third of that, so a ranking of metals is the calculation's, and may not hold in real contacts. The 25 electron barriers that were calculated at 0.6 eV or less, with 1.5 eV or more for holes, were 0.5 eV too low on average. About a fifth of the library was added after this comparison: most of its magnets, ordered alloys and semimetals, every crystal of over 24 atoms, and those with Pr, Nd or a noble gas. Eleven electron barriers with those metals, seven of them Cr's, were then 0.77 eV off, or 0.43 without Cr on BN, which was 2.2 eV too low. Three more were stopped unfinished.", "properties": {"electron barrier": {"bar": "missed, with an error in a change of substrate of 0.63 eV, against a bar of 0.40 and 1.31 for predicting no change", "least_change_taken_as_resolved": "0.65 eV"}, "hole barrier": {"bar": "missed, with an error in a change of substrate of 0.80 eV, against a bar of 0.40 and 1.71 for predicting no change", "least_change_taken_as_resolved": "0.8 eV"}}, "failed": {"a barrier's change between two metals on one substrate": "an error of 0.44 eV, against a bar of 0.40 and 0.38 for predicting no change", "work of separation": "an error in a change of 1.04 J/m², against a bar of 0.45 and 0.54 for predicting no change"}}, "known_limit": "Against measurements of liquid metals on crystals with a gap, this method's works of separation did worse than predicting no change. They are those of ideal, clean faces, and can be many times the measured ones, above all on diamond, SiC and nitrides.", "warnings": ["Nothing tests how far the two crystals would react in time, or whether this interface could be grown. Other faces, endings or oxygen contents can give very different values."], "substrate": {"formula": "Li3As", "space_group": "P6_3/mmc", "lattice_lengths_A": [4.345, 4.345, 7.748], "face": "(0001)", "cells_in_the_ending": 1, "outer_planes_before_relaxing": "Li, LiAs at 1.3 Å, Li at 2.6 Å", "on_the_relaxed_bare_face": "each element's outermost atom lies at a depth of 0.0 Å for Li and 1.1 Å for As", "hse06_gap_eV": 1.08, "r2scan_rvv10_gap_without_spin_orbit_coupling_eV": 0.99, "spin_orbit_coupling_included": true, "bare_ionisation_energy_eV": 3.24, "bare_electron_affinity_eV": 2.16}, "film": {"formula": "Pd", "space_group": "Fm-3m", "lattice_lengths_A": [3.897, 3.897, 3.897], "face": "(111)", "cells_in_the_ending": 1, "outer_planes_before_relaxing": "Pd, Pd at 2.3 Å", "note": "The lattice lengths are the unstrained crystal's, and the bare levels the strained film's.", "bare_work_function_eV": 5.24}, "fit": "7 cells of Pd(111) on 3 of Li₃As(0001), with [12-3] along [1-100], in 49.0 Å² and 114 atoms; the film is strained by +3.2% and +3.2% in the plane and −2.8% along its normal", "values": {"electron_barrier_eV": 0.19, "hole_barrier_eV": 0.89, "work_of_separation_J_per_m2": 1.69, "shortest_distance_across_A": 2.26, "interface_dipole_eV": 2.88}, "standard_errors": {}, "definitions": {"electron_barrier_eV": "The substrate's conduction edge less the Fermi level.", "hole_barrier_eV": "The Fermi level less the substrate's valence edge.", "work_of_separation_J_per_m2": "The energy to part the interface into two relaxed slabs, with the film still strained.", "shortest_distance_across_A": "The shortest distance between an atom of the substrate and one of the film.", "interface_dipole_eV": "How far joining raises the film's levels against the substrate's, from where a common vacuum level puts them."}, "search": ["the learned potential PET-MAD, with D3's dispersion, relaxed 32 placings, and has a work of separation of 1.99 J/m² for this one", "Li₃As ends, before relaxing and in one cell of its face, in Li, LiAs at 1.3 Å, Li at 2.6 Å"], "other_endings": [], "bonding": "shortest distance across 2.26 Å (Pd–Li, the film's atom first); contacts within 1.17 times their covalent radii and 0.7 Å of both atoms' shortest: Pd–Li 30.6 per nm² at 2.26–2.96 Å, Pd–As 8.2 per nm² at 2.61–2.96 Å", "structure": {"cell_A": [[0.0, 7.526, 0.0], [-6.517, -3.763, 0.0], [0.0, 0.0, 48.0]], "symbols": "Li Li As Li Li Li As Li Li Li As Li Li Li As Li Li Li As Li Li Li As Li Li Li As Li Li Li As Li Li Li As Li Li Li As Li Li Li As Li Li Li As Li Li Li As Li Li Li As Li Li Li As Li Li Li As Li Li Li As Li Li Li As Li Pd Pd Pd Pd Pd Pd Pd Pd Pd Pd Pd Pd Pd Pd Pd Pd Pd Pd Pd Pd Pd Pd Pd Pd Pd Pd Pd Pd Pd Pd Pd Pd Pd Pd Pd Pd Pd Pd Pd Pd Pd Pd", "substrate_atoms": 72, "positions_from_the_learned_potential_A": [[-2.17, 1.25, 6.97], [-4.35, -0.0, 8.23], [-4.34, 2.51, 8.12], [-2.18, 1.25, 9.46], [-4.35, 2.51, 10.72], [-4.34, -0.0, 12.0], [-2.17, 1.25, 12.0], [-4.34, 2.51, 13.29], [-2.17, 1.25, 14.59], [-4.34, -0.0, 15.88], [-4.34, 2.51, 15.88], [-2.17, 1.25, 17.16], [-4.34, 2.51, 18.47], [-4.34, -0.0, 19.75], [-2.17, 1.25, 19.75], [-4.34, 2.51, 21.03], [-2.17, 1.25, 22.34], [-4.34, -0.0, 23.62], [-4.34, 2.51, 23.62], [-2.09, 1.33, 24.86], [-4.43, 2.1, 26.09], [-4.48, 0.06, 28.12], [-2.27, 1.25, 27.45], [-4.31, 2.63, 28.42], [-4.34, 5.02, 6.97], [-0.0, 7.52, 8.23], [-6.52, -1.25, 8.12], [-4.35, 5.01, 9.46], [-0.0, 2.51, 10.72], [0.0, 0.0, 12.0], [-4.34, -2.51, 12.0], [-6.52, -1.25, 13.29], [-4.34, -2.51, 14.59], [0.0, 0.0, 15.88], [-6.52, -1.25, 15.88], [-4.34, -2.51, 17.16], [-6.52, -1.25, 18.47], [0.0, 0.0, 19.75], [-4.34, -2.51, 19.75], [-6.52, -1.25, 21.03], [-4.34, -2.51, 22.34], [0.0, 0.0, 23.62], [-6.52, -1.25, 23.62], [-4.33, 4.92, 24.99], [-6.39, -1.14, 26.13], [-0.06, 0.02, 27.76], [-4.42, -2.41, 27.83], [-0.36, 2.52, 28.4], [-6.52, 1.25, 6.97], [-2.17, 3.76, 8.23], [-2.17, 6.27, 8.12], [-0.0, 5.01, 9.46], [-2.18, -1.25, 10.72], [-2.17, 3.76, 12.0], [-0.0, 5.02, 12.0], [-2.17, 6.27, 13.29], [-0.0, 5.02, 14.59], [-2.17, 3.76, 15.88], [-2.17, 6.27, 15.88], [-0.0, 5.02, 17.16], [-2.17, 6.27, 18.47], [-2.17, 3.76, 19.75], [-0.0, 5.02, 19.75], [-2.17, 6.27, 21.03], [-0.0, 5.02, 22.34], [-2.17, 3.76, 23.62], [-2.17, 6.27, 23.62], [-0.11, 5.04, 24.84], [-2.17, -1.08, 26.08], [-2.27, 3.82, 27.39], [-0.08, 5.06, 27.42], [-2.12, -1.22, 28.36], [-4.63, -0.26, 41.03], [-3.08, 0.27, 38.85], [-1.53, 0.81, 36.69], [-4.63, -0.26, 34.55], [-3.04, 0.2, 32.37], [-4.28, 1.31, 30.35], [-6.49, -2.41, 41.03], [-4.94, -1.88, 38.85], [-3.39, -1.34, 36.69], [-0.0, 1.34, 34.52], [-4.93, -1.9, 32.45], [-6.13, -0.74, 30.43], [-3.69, 4.57, 41.03], [-2.15, 5.11, 38.85], [-0.59, 5.65, 36.69], [-3.67, 4.58, 34.54], [-2.08, 5.1, 32.29], [-3.49, -1.4, 30.18], [-1.83, -0.8, 41.03], [-0.28, 7.26, 38.85], [-5.25, 4.03, 36.69], [-1.81, -0.82, 34.5], [-0.3, 7.27, 32.2], [-1.63, 0.81, 29.93], [-5.56, 2.42, 41.03], [-4.01, 2.96, 38.85], [-2.46, 3.5, 36.69], [-5.56, 2.47, 34.53], [-4.01, 3.03, 32.35], [-5.33, 4.14, 30.06], [-2.76, 1.89, 41.03], [-1.21, 2.42, 38.85], [-6.18, -0.8, 36.69], [-2.79, 1.87, 34.53], [-1.29, 2.37, 32.35], [-2.42, 3.52, 30.12], [-0.9, 4.04, 41.03], [-5.87, 0.81, 38.85], [-4.32, 1.35, 36.69], [-0.91, 4.02, 34.53], [-5.88, 0.9, 32.45], [-0.41, 5.59, 29.92]], "relaxed_positions_A": [[-2.17, 1.25, 6.97], [-4.35, -0.0, 8.23], [-4.34, 2.51, 8.12], [-2.18, 1.25, 9.46], [-4.35, 2.51, 10.72], [-4.34, 0.0, 12.0], [-2.17, 1.25, 12.0], [-4.34, 2.51, 13.29], [-2.17, 1.25, 14.59], [-4.34, 0.0, 15.88], [-4.34, 2.51, 15.88], [-2.17, 1.25, 17.16], [-4.34, 2.51, 18.47], [-4.34, 0.0, 19.75], [-2.17, 1.25, 19.75], [-4.34, 2.51, 21.03], [-2.17, 1.25, 22.34], [-4.34, 0.0, 23.62], [-4.34, 2.51, 23.62], [-2.09, 1.33, 24.9], [-4.43, 2.18, 26.14], [-4.47, 0.02, 28.17], [-2.27, 1.23, 27.47], [-4.3, 2.62, 28.48], [-4.34, 5.02, 6.97], [-0.0, 7.52, 8.23], [-6.52, -1.25, 8.12], [-4.35, 5.01, 9.46], [-0.0, 2.51, 10.72], [0.0, 0.0, 12.0], [-4.34, -2.51, 12.0], [-6.52, -1.25, 13.29], [-4.34, -2.51, 14.59], [0.0, 0.0, 15.88], [-6.52, -1.25, 15.88], [-4.34, -2.51, 17.16], [-6.52, -1.25, 18.47], [0.0, 0.0, 19.75], [-4.34, -2.51, 19.75], [-6.52, -1.25, 21.03], [-4.34, -2.51, 22.34], [0.0, 0.0, 23.62], [-6.52, -1.25, 23.62], [-4.35, 4.88, 25.0], [-6.37, -1.17, 26.16], [-0.05, 0.0, 27.74], [-4.42, -2.45, 27.71], [-0.32, 2.49, 28.46], [-6.52, 1.25, 6.97], [-2.17, 3.76, 8.23], [-2.17, 6.27, 8.12], [-0.0, 5.01, 9.46], [-2.18, -1.25, 10.72], [-2.17, 3.76, 12.0], [0.0, 5.02, 12.0], [-2.17, 6.27, 13.29], [0.0, 5.02, 14.59], [-2.17, 3.76, 15.88], [-2.17, 6.27, 15.88], [0.0, 5.02, 17.16], [-2.17, 6.27, 18.47], [-2.17, 3.76, 19.75], [0.0, 5.02, 19.75], [-2.17, 6.27, 21.03], [0.0, 5.02, 22.34], [-2.17, 3.76, 23.62], [-2.17, 6.27, 23.62], [-0.12, 5.05, 24.88], [-2.25, -1.1, 26.11], [-2.27, 3.79, 27.45], [-0.08, 5.03, 27.46], [-2.15, -1.27, 28.39], [-4.62, -0.25, 41.09], [-3.07, 0.29, 38.91], [-1.52, 0.83, 36.75], [-4.62, -0.24, 34.62], [-3.01, 0.23, 32.45], [-4.27, 1.32, 30.43], [-6.48, -2.4, 41.09], [-4.93, -1.86, 38.91], [-3.38, -1.32, 36.75], [0.0, 1.35, 34.58], [-4.91, -1.89, 32.52], [-6.11, -0.71, 30.52], [-3.69, 4.59, 41.09], [-2.14, 5.13, 38.91], [-0.59, 5.67, 36.75], [-3.65, 4.6, 34.6], [-2.05, 5.12, 32.36], [-3.45, -1.35, 30.29], [-1.82, -0.78, 41.09], [-0.27, 7.28, 38.91], [-5.24, 4.05, 36.75], [-1.79, -0.81, 34.56], [-0.27, 7.3, 32.23], [-1.62, 0.81, 29.96], [-5.55, 2.44, 41.09], [-4.0, 2.98, 38.91], [-2.45, 3.52, 36.75], [-5.55, 2.5, 34.59], [-4.0, 3.06, 32.41], [-5.29, 4.2, 30.07], [-2.75, 1.9, 41.09], [-1.21, 2.44, 38.91], [-6.17, -0.78, 36.75], [-2.79, 1.89, 34.59], [-1.29, 2.37, 32.41], [-2.4, 3.53, 30.18], [-0.89, 4.06, 41.09], [-5.86, 0.83, 38.91], [-4.31, 1.37, 36.75], [-0.9, 4.02, 34.59], [-5.88, 0.93, 32.52], [-0.4, 5.62, 29.98]], "largest_force_eV_per_A": 0.017}, "run_times": ["structure search with the learned potential PET-MAD and D3 (114 atoms): 131 s on 16 vCPUs (Intel Xeon).", "r²SCAN+rVV10 potentials and edges of a bulk crystal in our DFT code (8 atoms): 4 s on 16 vCPUs (AMD EPYC).", "HSE06 band edges of a bulk crystal in our DFT code (8 atoms): 6 s on 16 vCPUs (AMD EPYC).", "r²SCAN+rVV10 relaxation of a slab in our DFT code, 3 runs (42 to 114 atoms): 44 to 584 s each on 16 vCPUs (Intel Xeon).", "r²SCAN+rVV10 single point of a slab in our DFT code, 3 runs (42 to 114 atoms): 80 to 314 s each on 16 vCPUs (Intel Xeon)."]}